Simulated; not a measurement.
{"formula": "RbPTeO5", "space_group": "P-1", "property": "band gap", "method": {"name": "HSE06, without phonons or spin–orbit coupling, but for the values that name the coupling", "program": "dft", "known_error": "In our tests on crystals other than halides to which it gave 4 to 6 eV, HSE06 missed 14 measured band gaps by 0.4 eV on average, nearly always too narrow, and 28 edges of absorption by as much, either way."}, "notes": ["HSE06's band edges were sought on its k-mesh, at points where the ground state's bands lie at or near their edges, and where its own levels pointed to a narrower gap. So a place that symmetry doesn't fix is usually taken from those bands, and is only rough.", "The change that spin–orbit coupling makes to the gap is from HSE06 made self-consistent with it.", "Coordinates of k are in the reciprocal axes of the conventional cell."], "structure": {"cell": {"a": 6.575, "b": 6.845, "c": 7.476, "alpha": 115.11, "beta": 101.68, "gamma": 106.92}, "sites": [["Rb", "2i", 0.146, 0.3024, 0.3415], ["P", "2i", 0.1474, 0.3365, 0.8289], ["Te", "2i", 0.4327, 0.8421, 0.2474], ["O", "2i", 0.0933, 0.8182, 0.1938], ["O", "2i", 0.1527, 0.5082, 0.7549], ["O", "2i", 0.2348, 0.15, 0.7089], ["O", "2i", 0.3013, 0.4742, 0.0744], ["O", "2i", 0.4409, 0.7989, 0.4816]], "relaxed_in": "r²SCAN", "starting_structure": "a guess, made by putting other elements into another crystal's structure, and relaxing or resizing it with learned potentials"}, "values": {"band_gap_eV": 5.31, "gap_type": "indirect", "valence_top_at": "near k = (0.44, −0.31, 0.23)", "conduction_bottom_at": "near k = (−0.31, 0.33, 0.39)", "least_direct_gap_eV": 5.41, "least_direct_gap_at": "near k = (0.45, −0.46, 0.54)", "band_gap_with_spin_orbit_eV": 5.26, "least_direct_gap_with_spin_orbit_eV": 5.35}, "ground_state": {"method": "r²SCAN", "program": "dft", "energy_above_hull_meV_per_atom": 0, "band_gap_eV": 4.48, "band_gap_with_spin_orbit_eV": 4.43, "magnetic_order": "none"}, "run_times": {"this_property": ["HSE06 single point with band energies, 2 runs (16 atoms, 3×3×3 k-mesh): 10 s (bands at 3 k-points) and 25 s (bands at 10 k-points) on 16 vCPUs.", "HSE06+SOC single point with band energies (16 atoms, 3×3×3 k-mesh, bands at 3 k-points): 1.8 min on 16 vCPUs (AMD EPYC).", "Together these used 38 vCPU-minutes."]}}